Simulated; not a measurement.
{"property": "segregation of a dopant, solute or vacancy to a planar fault", "host": "NiAl", "host_structure": "B2", "fault": "antiphase boundary on (1 1 0), with a shift of 1/2[1 -1 1]", "guest": "Ru on a site of Ni", "series": ["Guests on sites of Ni at the antiphase boundary on (1 1 0), with a shift of 1/2[1 -1 1] in B2 NiAl"], "definition": "A segregation energy is that of the cell with the guest at a site, less that with it at the reference, 11.2 Å from the fault's middle. A negative one means that the fault binds the guest. As the clean fault relaxed, its two sides moved 0.8 Å sideways from the ideal structure's.", "method": "r²SCAN, with plane waves and PAW, in a fixed periodic cell of 144 sites, in which the faults lie 24 Å apart and the guest 8.1 Å from its images. The learned potential PET-MAD, which knows no charge, relaxed 15 starts, with the guest or its neighbours pushed off each site. r²SCAN relaxed every atom, from each ideal site, keeping each start's symmetry. The plane waves faded out smoothly about a cutoff of 480 eV, with Gaussian smearing of 0.2 eV, and energies are taken to zero width. It was relaxed on 3×3×1 k-points, and its energy is on 9×8×2. The DFT code's search for lower electronic states ran on each final structure, on the coarser mesh, and included magnetic ones. PBEsol and RPBE repeated the main sites as single points on r²SCAN's structures, at 360 and 360 eV. The structures were scaled by 0.999 for PBEsol and 1.018 for RPBE, which brings the pure host to that functional's own volume. There is no spin–orbit coupling, and no vibration or temperature. Neighbours are listed out to 3.03 Å, or to 1.22 times the nearest one's distance if that is more.", "known_errors": "These segregation energies haven't been checked against measurements. Wider or longer cells, or denser k-meshes, moved the energies of ten substitutional solutes in nonmagnetic elemental metals by 0.005 eV (5%) on average, and at most by 0.02. Larger cells weren't tried in compounds. A search with three times the starts and no symmetry changed one of 13 cases drawn at random, none of them an interstitial, by over 0.01 eV. That was Ni in TiN, by 0.06, which can leave its site in several directions. A metal's expansion is an estimate, corrected by the finer mesh's stress and a guessed stiffness, and can differ by 0.05 Å from its relaxed structure's.", "segregation_energy_on_the_site_nearest_the_fault's_middle_eV": {"r2SCAN": 0.188, "PBEsol": 0.162, "RPBE": 0.16}, "agreement": "The methods agree on the sign. They span 0.028, or 16% of their mean size.", "lowest_site_near_the_fault": {"height_ang": -3.07, "segregation_energy_eV": {"r2SCAN": -0.044, "PBEsol": -0.047, "RPBE": -0.048}}, "sites": [{"height_ang": -1.04, "segregation_energy_eV": {"r2SCAN": 0.188, "PBEsol": 0.162, "RPBE": 0.16}, "r2SCAN": {"without_the_guest": {"neighbours_ang": "2 Al at 2.468, 2 Al at 2.477, 2 Al at 2.484, 1 Al at 2.497, 2 Ni at 2.673, 4 Ni at 2.864", "bader_charge_e": -1.8}, "neighbours_ang": "2 Al at 2.499, 2 Al at 2.504, 2 Al at 2.513, 1 Al at 2.521, 2 Ni at 2.744, 1 Ni at 2.870, 2 Ni at 2.882, 1 Ni at 2.895", "move_off_the_site_ang": 0.0, "bader_charge_e": -2.94, "segregation_on_the_coarser_mesh_eV": 0.21}}, {"height_ang": -3.07, "segregation_energy_eV": {"r2SCAN": -0.044, "PBEsol": -0.047, "RPBE": -0.048}, "r2SCAN": {"without_the_guest": {"neighbours_ang": "2 Al at 2.449, 6 Al at 2.480, 1 Ni at 2.835, 4 Ni at 2.864, 1 Ni at 2.874", "bader_charge_e": -2.0}, "neighbours_ang": "4 Al at 2.504, 2 Al at 2.508, 2 Al at 2.512, 1 Ni at 2.831, 1 Ni at 2.847, 1 Ni at 2.872, 2 Ni at 2.879, 1 Ni at 2.884", "move_off_the_site_ang": 0.03, "bader_charge_e": -3.19, "segregation_on_the_coarser_mesh_eV": -0.022}}, {"height_ang": -5.08, "segregation_energy_eV": {"r2SCAN": -0.006}, "r2SCAN": {"without_the_guest": {"neighbours_ang": "2 Al at 2.476, 6 Al at 2.484, 1 Ni at 2.835, 2 Ni at 2.864, 3 Ni at 2.874", "bader_charge_e": -1.92}, "neighbours_ang": "4 Al at 2.515, 4 Al at 2.521, 1 Ni at 2.840, 3 Ni at 2.864, 2 Ni at 2.880", "move_off_the_site_ang": 0.0, "bader_charge_e": -3.1, "segregation_on_the_coarser_mesh_eV": -0.004}}, {"height_ang": -9.14, "segregation_energy_eV": {"r2SCAN": -0.005}, "r2SCAN": {"without_the_guest": {"neighbours_ang": "8 Al at 2.481, 1 Ni at 2.856, 5 Ni at 2.864", "bader_charge_e": -1.93}, "neighbours_ang": "4 Al at 2.513, 3 Al at 2.518, 1 Al at 2.522, 3 Ni at 2.857, 1 Ni at 2.861, 2 Ni at 2.881", "move_off_the_site_ang": 0.0, "bader_charge_e": -3.13, "segregation_on_the_coarser_mesh_eV": 0.007}}, {"height_ang": -11.16, "role": "the reference", "stands_at_eV": 0.0, "r2SCAN": {"without_the_guest": {"neighbours_ang": "8 Al at 2.480, 6 Ni at 2.864", "bader_charge_e": -1.94}, "neighbours_ang": "4 Al at 2.513, 4 Al at 2.518, 4 Ni at 2.860, 2 Ni at 2.880", "move_off_the_site_ang": 0.0, "bader_charge_e": -3.13}}], "relaxation_volume_at_the_reference_from_the_cell's_pressure_r2SCAN_ang3": 3.7, "clean_fault_r2SCAN": {"energy_mJ_per_m2": 550, "expansion_along_the_normal_ang": 0.09, "volume_for_each_site_ang3": 11.79}, "perfect_crystal_r2SCAN": {"space_group": "Pm-3m (221)", "unstrained_cell_to_which_the_indices_refer": {"a_ang": 2.864, "b_ang": 2.864, "c_ang": 2.864, "alpha": 90.0, "beta": 90.0, "gamma": 90.0}, "bulk_modulus_at_fixed_shape_and_sites_GPa": 176}, "structures_r2SCAN": {"about": "The atoms are those nearest the guest, in Å from it, with z along the fault's normal.", "cell_ang": [[0.0, 8.1, 0.0], [-8.592, 0.0, 0.0], [-1.432, -2.842, 24.389]], "at_a_height_of_-1.04_ang": ["Ru 0.000 0.000 0.000", "Al 1.451 0.003 -2.034", "Al -1.451 0.004 -2.035", "Al 1.459 -2.035 -0.040", "Al -1.461 -2.034 -0.039", "Al 1.440 2.058 -0.030", "Al -1.442 2.057 -0.031", "Al 0.001 1.268 2.179", "Ni 1.465 -0.795 2.178", "Ni -1.466 -0.796 2.179", "Ni 0.000 2.028 -2.032", "Ni 2.882 0.007 0.006", "Ni -2.882 0.009 0.003", "Ni -0.002 -2.045 -2.049", "Al 0.001 -2.780 2.160", "Al -2.856 1.251 2.170", "Al 2.858 1.252 2.171", "Ni 0.000 -4.036 -0.004", "Ni 0.000 0.025 -4.061", "Ni 2.869 -2.030 -2.040", "Ni -2.870 -2.029 -2.041", "Ni 2.870 2.044 -2.037", "Ni -2.873 2.044 -2.037", "Ni -1.444 3.309 2.130", "Ni 1.445 3.310 2.129", "Al 0.000 -0.765 4.150", "Al -2.879 -2.798 2.171", "Al 2.881 -2.797 2.171", "Ni -1.432 1.265 4.159", "Ni 1.433 1.264 4.160"], "at_the_reference": ["Ru 0.000 0.000 0.000", "Al 1.458 -2.047 0.001", "Al -1.458 -2.047 0.001", "Al 1.458 2.049 0.001", "Al -1.458 2.049 0.001", "Al 1.452 0.000 2.057", "Al -1.453 0.000 2.056", "Al -1.453 0.005 -2.057", "Al 1.454 0.004 -2.057", "Ni 0.000 -2.015 -2.024", "Ni 0.000 2.017 2.026", "Ni 0.000 -2.022 2.024", "Ni 0.001 2.024 -2.022", "Ni 2.880 0.001 0.004", "Ni -2.880 0.001 0.002", "Ni 0.000 -4.049 0.002", "Ni -2.874 -2.029 -2.043", "Ni 2.875 -2.030 -2.043", "Ni 2.874 2.032 2.043", "Ni -2.874 -2.035 2.043", "Ni -2.875 2.033 2.043", "Ni 2.875 -2.035 2.043", "Ni 2.875 2.037 -2.043", "Ni -2.875 2.038 -2.043", "Ni -0.001 0.009 4.075", "Ni 0.001 0.009 -4.080"]}, "run_times": ["r²SCAN relaxation of the perfect crystal, in the DFT code (2 atoms): 16 s on 8 vCPUs (AMD EPYC).", "a search of a boundary's structures on the learned potential PET-MAD (24 atoms): 40 s on 16 vCPUs (AMD EPYC).", "r²SCAN relaxation of a fault, with single points of it and of the perfect crystal, in the DFT code (24 atoms): 543 s on 16 vCPUs (AMD EPYC).", "a search of a guest's sites and forms on the learned potential PET-MAD (144 atoms): 65 s on 16 vCPUs (AMD EPYC).", "r²SCAN runs of the wide cell without a guest, in the DFT code, 2 runs (144 atoms): 405 to 497 s each on 16 vCPUs (AMD EPYC, Intel Xeon).", "r²SCAN relaxation and single point of a guest at one site, in the DFT code, 5 runs (144 atoms): 708 to 1,112 s each on 32 vCPUs (AMD EPYC, Intel Xeon).", "PBEsol search for the perfect crystal's volume, in the DFT code (2 atoms): 5 s on 8 vCPUs (AMD EPYC).", "PBEsol single points on r²SCAN's structures, in the DFT code, 3 runs (144 atoms): 564 to 1,334 s each on 16 vCPUs (AMD EPYC, Intel Xeon).", "RPBE search for the perfect crystal's volume, in the DFT code (2 atoms): 7 s on 8 vCPUs (AMD EPYC).", "RPBE single points on r²SCAN's structures, in the DFT code, 3 runs (144 atoms): 591 to 642 s each on 16 vCPUs (Intel Xeon)."]}